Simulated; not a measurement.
{"series": "Thermal ALD from Ir(MeCp)(chd) and O3 and then H2", "what_changes": "the film or its face", "about": "These values are gathered from the members' own records, and the series may have further members that aren't given here. A pair of members is compared in the methods that have both. The methods disagree on it if two put it in opposite orders, each by more than any stated margin, and it's otherwise too close to tell if one is within that margin. Signs are counted likewise. A percentage is null where the mean size is within the margin. Agreement between methods doesn't show that they're right.", "quantities": [{"quantity": "the lowest temperature at which the film grows, limited or not, in K", "methods_and_checks": ["Our own mean-field simulations of thermal ALD on one face of the film, every 25 °C from 50 to 650 °C, with rate constants from plane-wave DFT: rev-vdW-DF2's structures and vibrations, and each functional's single points. Doses are 10 Pa of the precursor for 2 s and 100 Pa of each co-reactant for 10 s. optB88-vdW is close kin to rev-vdW-DF2, and RPBE has no dispersion, which can give a molecule a false barrier to landing. The model has only the film's own surface and buries free carbon only where a quantity says so, so it can miss the decomposition that ends a real window. It assumes that by-products never return, so that an uphill cycle can run, that a dose of Si or B limits itself, and that just one layer of a compound film can react in a cycle, and mixes freely. It also assumes that H and a co-reactant's own species don't crowd the precursor's, though in DFT's layers they do. Many windows rest on that, so a note gives rev-vdW-DF2's value with shared crowding where it differs. Each cycle has its own list of steps, whose choice can change a carbon-bearing precursor's growth hundreds of times, and decide whether there is any. A full layer can jam, since a step's products need their whole size in it, which can give a false lack of growth. Growth can be very sensitive to those sizes: making one residue 7% smaller cut one cycle's a hundredfold, and giving fragments that differ only in H their own sizes, in place of one, moved some onsets by over 200 K, in several functionals alike. Growth counts as the film's where it's near its composition, the precursor doesn't go on depositing with its residues, and no one foreign solid stays favoured, with over one atom a nm² of its foreign elements on the face, through all the doses (in unlimited growth, the precursor's) of the last cycle, or of most of the last ones where they swing. One usually is after some dose, so a real film may be impure. Growth doesn't count as self-limited where a longer dose of the precursor, or of a co-reactant with Al or Zn, was found to raise the deposit steeply, to several layers. All four functionals put every checked deposition from a halide, a carbonyl or RuO4 too far uphill, by about half of its enthalpy's mean size, so a lack of growth, or etching, may be false even where they agree. This model missed our pass mark against published processes (70% of each outcome right, and temperatures within 50 K, better than guessing their median and 75% in order). So did an earlier version, whose cases guided its changes. It ran at its own doses, on flat faces, and is fitted to no case, but wasn't built blind to any. Growth counted, self-limited or not, at any temperature that the paper tried, unless one foreign solid stayed favoured. The figures are rev-vdW-DF2's. Its new cases are too few for a pass. Of 6 processes that grew the metal, it grew it in 3, but all of those are just old cases with one more dose. In 6 that grew an oxide or a nitride, it grew no metal, but nothing else either. For 7 precursors, its temperatures of decomposition were a mean 219 K from the published ones (42% of the absolute temperature; +162 K with its sign), or 120 K (23%; +40 K) if their carbon can become graphite, against 85 K for guessing their median. Many of the published ones are only upper bounds, and one is disputed. On the old cases, which are no test of the changes, it grew the metal in 19 of the 24 that did (RPBE in 4, and rev-vdW-DF2 in 2 if every adsorbate crowds every other), and wrongly in 3 of the 11 that didn't. It was off by 78 K (16%; +58 K) in 18 lowest reported temperatures of growth, against 47 K for guessing, and by 267 K (50%; +255 K) in 8 of decomposition, or 126 K (24%; +37 K) with graphite, against 86 K. Temperatures outside 50 to 650 °C count as those ends, and without graphite 9 of the 15 precursors didn't decompose below 650 °C. Most of the processes that grew the metal burn the ligands of Ru, Rh or Ir, and none confirms the model's growth from a chloride, or of a silicide or an aluminide. The model also missed our pass mark on published processes for Co, Cu, Ni, Pt, W and four nitrides, with no silicide or aluminide among them. They were listed beforehand, but the model was then changed after runs on closely related cycles, and a few weren't calculated. In rev-vdW-DF2 it grew the metal in 13 of 15 that did (7 if every adsorbate crowds every other, and 4 in RPBE), though two of those were only a Cu precursor's own decomposition. The count stayed at 13 until more of nitrogen's steps were added, which made it 14, but that came after these results had been seen, so the gain is no test. It grew the metal in just 2 of 12 more that had been set aside as poorer tests. It grew a conducting nitride in 2 of 10 that did, and only from 450 °C. Of 28 that gave an oxide, another nitride or nothing, it wrongly grew the conductor in 11 (4 with that crowding), and nothing in 14. With O₂ or O₃ as the only co-reactant, all 12 processes of Co, Cu, Ni and W really gave oxides, but it gave the metal in 7. It was off by a mean 122 K (23% of the absolute temperature; +89 K with its sign) in 11 lowest reported temperatures of growth, most of all on the nitrides, against 79 K for guessing their median. In 11 temperatures of decomposition, many only bounds and none on Cu or Ni, it was off by 264 K (51%; +264 K), or 135 K (26%; +84 K) with graphite, against 66 K. Those figures count as 650 °C the 2 that didn't grow below that, and the 7 that didn't decompose (1 with graphite)."], "members": [{"member": "Ir(100)", "note": "None up to 923 K in RPBE. Perhaps lower in optB88-vdW. At 250 °C rev-vdW-DF2 favours solid C after Ir(MeCp)(chd), by 0.97 eV an atom; and IrO2 after O3, by 0.47 eV an atom. The model keeps such atoms on top, for another dose to remove, so a real film may be less pure, or that solid. As the precursor lands, a ligand already lets go of much of its hold on the metal, so its binding includes that, and its first barriers aren't those of the whole molecule. Whether a search finds such a form is partly chance, and can make similar precursors' binding differ by over 2 eV. The precursor's carbon has no sink in the model's main runs, so any that stays shuts the face, and limits the growth by assumption. A lack of deposition by the precursor alone, or a window's upper end, is therefore no sign that it's stable. Only bare C atoms and chains become graphite, so any other fragments can jam the face, and delay that by over 100 K. That rate is an upper bound, and the pressure can be several powers of ten off, so any etching, onset or end of growth there is unsure. Up to 400 °C the film is etched as IrO3 in only some functionals (400 °C in rev-vdW-DF2; 50 to 400 °C in RPBE), so that may be their error. At 50 °C that gas's vapour pressure is about 1e-21 Pa in rev-vdW-DF2, 1e-30 Pa in r²SCAN+rVV10, 1e-22 Pa in optB88-vdW and 1e2 Pa in RPBE.", "rev-vdW-DF2": 398.0, "r²SCAN+rVV10": 448.0}, {"member": "Ir(111)", "note": "None up to 923 K in RPBE. With shared crowding, 423 K. How much of it would form wasn't calculated. At 250 °C rev-vdW-DF2 favours solid C after Ir(MeCp)(chd), by 0.65 eV an atom; and IrO2 after O3, by 1.05 eV an atom. The model keeps such atoms on top, for another dose to remove, so a real film may be less pure, or that solid. The precursor's carbon has no sink in the model's main runs, so any that stays shuts the face, and limits the growth by assumption. A lack of deposition by the precursor alone, or a window's upper end, is therefore no sign that it's stable. In the other limit, if its carbon can also become graphite with no barrier, which may be too easy, the precursor alone first goes on depositing at 425 °C in rev-vdW-DF2. Only bare C atoms and chains become graphite, so any other fragments can jam the face, and delay that by over 100 K. That rate is an upper bound, and the pressure can be several powers of ten off, so any etching, onset or end of growth there is unsure. Up to 400 °C the film is etched as IrO3 in only some functionals (400 °C in rev-vdW-DF2; 50 to 400 °C in RPBE), so that may be their error. At 50 °C that gas's vapour pressure is about 1e-21 Pa in rev-vdW-DF2, 1e-30 Pa in r²SCAN+rVV10, 1e-22 Pa in optB88-vdW and 1e2 Pa in RPBE.", "rev-vdW-DF2": 373.0, "r²SCAN+rVV10": 348.0}, {"member": "Ir(211)", "note": "None up to 923 K in optB88-vdW and RPBE. Perhaps lower in r²SCAN+rVV10. How much of it would form wasn't calculated. At 375 °C rev-vdW-DF2 favours solid C after Ir(MeCp)(chd), by 0.79 eV an atom; and C after O3, by 1.44 eV an atom. The model keeps such atoms on top, for another dose to remove, so a real film may be less pure, or that solid. At 575 °C in r²SCAN+rVV10 the deposit rises in step with the precursor's dose, though the precursor alone deposits almost nothing. That run has only the shared steps, and may crowd the precursor's own O, N or Si differently, so either result may be false. In the model all sites are alike, and each fragment and top has the best place that was found, so on this face every site can act as the step's edge, and the terraces have no paths of their own. As the precursor lands, a ligand already lets go of much of its hold on the metal, so its binding includes that, and its first barriers aren't those of the whole molecule. Whether a search finds such a form is partly chance, and can make similar precursors' binding differ by over 2 eV. The precursor's carbon has no sink in the model's main runs, so any that stays shuts the face, and limits the growth by assumption. A lack of deposition by the precursor alone, or a window's upper end, is therefore no sign that it's stable. In the other limit, if its carbon can also become graphite with no barrier, which may be too easy, the precursor alone first goes on depositing at 75 °C in rev-vdW-DF2. Only bare C atoms and chains become graphite, so any other fragments can jam the face, and delay that by over 100 K. That rate is an upper bound, and the pressure can be several powers of ten off, so any etching, onset or end of growth there is unsure. Growth counts as self-limited at 200 to 375 °C in rev-vdW-DF2, though it's unlimited at a lower temperature. Only thresholds tell the two apart, so it may still rise in step with the dose. Growth counts as self-limited at 525 to 550 °C in r²SCAN+rVV10, but may not be saturated, since at up to 100 K less the deposit rises steeply with a longer dose. Up to 400 °C the film is etched as IrO3 in only some functionals (50 to 400 °C in RPBE), so that may be their error. At 50 °C that gas's vapour pressure is about 1e-21 Pa in rev-vdW-DF2, 1e-30 Pa in r²SCAN+rVV10, 1e-22 Pa in optB88-vdW and 1e2 Pa in RPBE.", "r²SCAN+rVV10": 323.0}]}, {"quantity": "the lowest temperature at which the precursor by itself goes on depositing its metal, or a carbide, nitride, oxide or phosphide of it, in K", "methods_and_checks": ["Our own mean-field simulations of thermal ALD on one face of the film, every 25 °C from 50 to 650 °C, with rate constants from plane-wave DFT: rev-vdW-DF2's structures and vibrations, and each functional's single points. Doses are 10 Pa of the precursor for 2 s and 100 Pa of each co-reactant for 10 s. optB88-vdW is close kin to rev-vdW-DF2, and RPBE has no dispersion, which can give a molecule a false barrier to landing. The model has only the film's own surface and buries free carbon only where a quantity says so, so it can miss the decomposition that ends a real window. It assumes that by-products never return, so that an uphill cycle can run, that a dose of Si or B limits itself, and that just one layer of a compound film can react in a cycle, and mixes freely. It also assumes that H and a co-reactant's own species don't crowd the precursor's, though in DFT's layers they do. Many windows rest on that, so a note gives rev-vdW-DF2's value with shared crowding where it differs. Each cycle has its own list of steps, whose choice can change a carbon-bearing precursor's growth hundreds of times, and decide whether there is any. A full layer can jam, since a step's products need their whole size in it, which can give a false lack of growth. Growth can be very sensitive to those sizes: making one residue 7% smaller cut one cycle's a hundredfold, and giving fragments that differ only in H their own sizes, in place of one, moved some onsets by over 200 K, in several functionals alike. Growth counts as the film's where it's near its composition, the precursor doesn't go on depositing with its residues, and no one foreign solid stays favoured, with over one atom a nm² of its foreign elements on the face, through all the doses (in unlimited growth, the precursor's) of the last cycle, or of most of the last ones where they swing. One usually is after some dose, so a real film may be impure. Growth doesn't count as self-limited where a longer dose of the precursor, or of a co-reactant with Al or Zn, was found to raise the deposit steeply, to several layers. All four functionals put every checked deposition from a halide, a carbonyl or RuO4 too far uphill, by about half of its enthalpy's mean size, so a lack of growth, or etching, may be false even where they agree. This model missed our pass mark against published processes (70% of each outcome right, and temperatures within 50 K, better than guessing their median and 75% in order). So did an earlier version, whose cases guided its changes. It ran at its own doses, on flat faces, and is fitted to no case, but wasn't built blind to any. Growth counted, self-limited or not, at any temperature that the paper tried, unless one foreign solid stayed favoured. The figures are rev-vdW-DF2's. Its new cases are too few for a pass. Of 6 processes that grew the metal, it grew it in 3, but all of those are just old cases with one more dose. In 6 that grew an oxide or a nitride, it grew no metal, but nothing else either. For 7 precursors, its temperatures of decomposition were a mean 219 K from the published ones (42% of the absolute temperature; +162 K with its sign), or 120 K (23%; +40 K) if their carbon can become graphite, against 85 K for guessing their median. Many of the published ones are only upper bounds, and one is disputed. On the old cases, which are no test of the changes, it grew the metal in 19 of the 24 that did (RPBE in 4, and rev-vdW-DF2 in 2 if every adsorbate crowds every other), and wrongly in 3 of the 11 that didn't. It was off by 78 K (16%; +58 K) in 18 lowest reported temperatures of growth, against 47 K for guessing, and by 267 K (50%; +255 K) in 8 of decomposition, or 126 K (24%; +37 K) with graphite, against 86 K. Temperatures outside 50 to 650 °C count as those ends, and without graphite 9 of the 15 precursors didn't decompose below 650 °C. Most of the processes that grew the metal burn the ligands of Ru, Rh or Ir, and none confirms the model's growth from a chloride, or of a silicide or an aluminide. The model also missed our pass mark on published processes for Co, Cu, Ni, Pt, W and four nitrides, with no silicide or aluminide among them. They were listed beforehand, but the model was then changed after runs on closely related cycles, and a few weren't calculated. In rev-vdW-DF2 it grew the metal in 13 of 15 that did (7 if every adsorbate crowds every other, and 4 in RPBE), though two of those were only a Cu precursor's own decomposition. The count stayed at 13 until more of nitrogen's steps were added, which made it 14, but that came after these results had been seen, so the gain is no test. It grew the metal in just 2 of 12 more that had been set aside as poorer tests. It grew a conducting nitride in 2 of 10 that did, and only from 450 °C. Of 28 that gave an oxide, another nitride or nothing, it wrongly grew the conductor in 11 (4 with that crowding), and nothing in 14. With O₂ or O₃ as the only co-reactant, all 12 processes of Co, Cu, Ni and W really gave oxides, but it gave the metal in 7. It was off by a mean 122 K (23% of the absolute temperature; +89 K with its sign) in 11 lowest reported temperatures of growth, most of all on the nitrides, against 79 K for guessing their median. In 11 temperatures of decomposition, many only bounds and none on Cu or Ni, it was off by 264 K (51%; +264 K), or 135 K (26%; +84 K) with graphite, against 66 K. Those figures count as 650 °C the 2 that didn't grow below that, and the 7 that didn't decompose (1 with graphite)."]}, {"quantity": "the lowest temperature at which one dose of the precursor by itself leaves a C atom a nm² in broken ligands, in K", "methods_and_checks": ["Our own mean-field simulations of thermal ALD on one face of the film, every 25 °C from 50 to 650 °C, with rate constants from plane-wave DFT: rev-vdW-DF2's structures and vibrations, and each functional's single points. Doses are 10 Pa of the precursor for 2 s and 100 Pa of each co-reactant for 10 s. optB88-vdW is close kin to rev-vdW-DF2, and RPBE has no dispersion, which can give a molecule a false barrier to landing. The model has only the film's own surface and buries free carbon only where a quantity says so, so it can miss the decomposition that ends a real window. It assumes that by-products never return, so that an uphill cycle can run, that a dose of Si or B limits itself, and that just one layer of a compound film can react in a cycle, and mixes freely. It also assumes that H and a co-reactant's own species don't crowd the precursor's, though in DFT's layers they do. Many windows rest on that, so a note gives rev-vdW-DF2's value with shared crowding where it differs. Each cycle has its own list of steps, whose choice can change a carbon-bearing precursor's growth hundreds of times, and decide whether there is any. A full layer can jam, since a step's products need their whole size in it, which can give a false lack of growth. Growth can be very sensitive to those sizes: making one residue 7% smaller cut one cycle's a hundredfold, and giving fragments that differ only in H their own sizes, in place of one, moved some onsets by over 200 K, in several functionals alike. Growth counts as the film's where it's near its composition, the precursor doesn't go on depositing with its residues, and no one foreign solid stays favoured, with over one atom a nm² of its foreign elements on the face, through all the doses (in unlimited growth, the precursor's) of the last cycle, or of most of the last ones where they swing. One usually is after some dose, so a real film may be impure. Growth doesn't count as self-limited where a longer dose of the precursor, or of a co-reactant with Al or Zn, was found to raise the deposit steeply, to several layers. All four functionals put every checked deposition from a halide, a carbonyl or RuO4 too far uphill, by about half of its enthalpy's mean size, so a lack of growth, or etching, may be false even where they agree. This model missed our pass mark against published processes (70% of each outcome right, and temperatures within 50 K, better than guessing their median and 75% in order). So did an earlier version, whose cases guided its changes. It ran at its own doses, on flat faces, and is fitted to no case, but wasn't built blind to any. Growth counted, self-limited or not, at any temperature that the paper tried, unless one foreign solid stayed favoured. The figures are rev-vdW-DF2's. Its new cases are too few for a pass. Of 6 processes that grew the metal, it grew it in 3, but all of those are just old cases with one more dose. In 6 that grew an oxide or a nitride, it grew no metal, but nothing else either. For 7 precursors, its temperatures of decomposition were a mean 219 K from the published ones (42% of the absolute temperature; +162 K with its sign), or 120 K (23%; +40 K) if their carbon can become graphite, against 85 K for guessing their median. Many of the published ones are only upper bounds, and one is disputed. On the old cases, which are no test of the changes, it grew the metal in 19 of the 24 that did (RPBE in 4, and rev-vdW-DF2 in 2 if every adsorbate crowds every other), and wrongly in 3 of the 11 that didn't. It was off by 78 K (16%; +58 K) in 18 lowest reported temperatures of growth, against 47 K for guessing, and by 267 K (50%; +255 K) in 8 of decomposition, or 126 K (24%; +37 K) with graphite, against 86 K. Temperatures outside 50 to 650 °C count as those ends, and without graphite 9 of the 15 precursors didn't decompose below 650 °C. Most of the processes that grew the metal burn the ligands of Ru, Rh or Ir, and none confirms the model's growth from a chloride, or of a silicide or an aluminide. The model also missed our pass mark on published processes for Co, Cu, Ni, Pt, W and four nitrides, with no silicide or aluminide among them. They were listed beforehand, but the model was then changed after runs on closely related cycles, and a few weren't calculated. In rev-vdW-DF2 it grew the metal in 13 of 15 that did (7 if every adsorbate crowds every other, and 4 in RPBE), though two of those were only a Cu precursor's own decomposition. The count stayed at 13 until more of nitrogen's steps were added, which made it 14, but that came after these results had been seen, so the gain is no test. It grew the metal in just 2 of 12 more that had been set aside as poorer tests. It grew a conducting nitride in 2 of 10 that did, and only from 450 °C. Of 28 that gave an oxide, another nitride or nothing, it wrongly grew the conductor in 11 (4 with that crowding), and nothing in 14. With O₂ or O₃ as the only co-reactant, all 12 processes of Co, Cu, Ni and W really gave oxides, but it gave the metal in 7. It was off by a mean 122 K (23% of the absolute temperature; +89 K with its sign) in 11 lowest reported temperatures of growth, most of all on the nitrides, against 79 K for guessing their median. In 11 temperatures of decomposition, many only bounds and none on Cu or Ni, it was off by 264 K (51%; +264 K), or 135 K (26%; +84 K) with graphite, against 66 K. Those figures count as 650 °C the 2 that didn't grow below that, and the 7 that didn't decompose (1 with graphite)."], "members": [{"member": "Ir(100)", "note": "Perhaps lower in rev-vdW-DF2, r²SCAN+rVV10, optB88-vdW and RPBE. As the precursor lands, a ligand already lets go of much of its hold on the metal, so its binding includes that, and its first barriers aren't those of the whole molecule. Whether a search finds such a form is partly chance, and can make similar precursors' binding differ by over 2 eV. The precursor's carbon has no sink in the model's main runs, so any that stays shuts the face, and limits the growth by assumption. A lack of deposition by the precursor alone, or a window's upper end, is therefore no sign that it's stable. Only bare C atoms and chains become graphite, so any other fragments can jam the face, and delay that by over 100 K.", "rev-vdW-DF2": 323.0, "r²SCAN+rVV10": 323.0, "optB88-vdW": 323.0, "RPBE": 323.0}, {"member": "Ir(111)", "note": "None up to 923 K in RPBE. Perhaps lower in rev-vdW-DF2, r²SCAN+rVV10 and optB88-vdW. The precursor's carbon has no sink in the model's main runs, so any that stays shuts the face, and limits the growth by assumption. A lack of deposition by the precursor alone, or a window's upper end, is therefore no sign that it's stable. In the other limit, if its carbon can also become graphite with no barrier, which may be too easy, the precursor alone first goes on depositing at 425 °C in rev-vdW-DF2. Only bare C atoms and chains become graphite, so any other fragments can jam the face, and delay that by over 100 K.", "rev-vdW-DF2": 323.0, "r²SCAN+rVV10": 323.0, "optB88-vdW": 323.0}, {"member": "Ir(211)", "note": "Perhaps lower in rev-vdW-DF2, r²SCAN+rVV10, optB88-vdW and RPBE. At 575 °C in r²SCAN+rVV10 the deposit rises in step with the precursor's dose, though the precursor alone deposits almost nothing. That run has only the shared steps, and may crowd the precursor's own O, N or Si differently, so either result may be false. In the model all sites are alike, and each fragment and top has the best place that was found, so on this face every site can act as the step's edge, and the terraces have no paths of their own. As the precursor lands, a ligand already lets go of much of its hold on the metal, so its binding includes that, and its first barriers aren't those of the whole molecule. Whether a search finds such a form is partly chance, and can make similar precursors' binding differ by over 2 eV. The precursor's carbon has no sink in the model's main runs, so any that stays shuts the face, and limits the growth by assumption. A lack of deposition by the precursor alone, or a window's upper end, is therefore no sign that it's stable. In the other limit, if its carbon can also become graphite with no barrier, which may be too easy, the precursor alone first goes on depositing at 75 °C in rev-vdW-DF2. Only bare C atoms and chains become graphite, so any other fragments can jam the face, and delay that by over 100 K.", "rev-vdW-DF2": 323.0, "r²SCAN+rVV10": 323.0, "optB88-vdW": 323.0, "RPBE": 323.0}], "agreement": {"margin": 25.0, "all methods but RPBE": {"on_each_member's_sign": {"agree": 3, "disagree": 0}, "on_each_pair's_order": {"agree": 0, "disagree": 0, "too_close_to_tell": 3}}, "all methods": {"on_each_member's_sign": {"agree": 3, "disagree": 0}, "on_each_pair's_order": {"agree": 0, "disagree": 0, "too_close_to_tell": 3}}, "r²SCAN+rVV10 against rev-vdW-DF2": {"on_each_member's_sign": {"agree": 3, "disagree": 0}, "on_each_pair's_order": {"agree": 0, "disagree": 0, "too_close_to_tell": 3}, "mean_difference": 0.0, "mean_absolute_difference_as_percent_of_the_mean_size": 0.0, "mean_absolute_difference_in_changes_between_members_as_percent_of_their_mean_size": null}, "optB88-vdW against rev-vdW-DF2": {"on_each_member's_sign": {"agree": 3, "disagree": 0}, "on_each_pair's_order": {"agree": 0, "disagree": 0, "too_close_to_tell": 3}, "mean_difference": 0.0, "mean_absolute_difference_as_percent_of_the_mean_size": 0.0, "mean_absolute_difference_in_changes_between_members_as_percent_of_their_mean_size": null}, "RPBE against rev-vdW-DF2": {"on_each_member's_sign": {"agree": 2, "disagree": 0}, "on_each_pair's_order": {"agree": 0, "disagree": 0, "too_close_to_tell": 1}, "mean_difference": 0.0, "mean_absolute_difference_as_percent_of_the_mean_size": 0.0, "mean_absolute_difference_in_changes_between_members_as_percent_of_their_mean_size": null}}}, {"quantity": "the lowest temperature at which the precursor by itself goes on depositing if its carbon can also become graphite with no barrier, in K", "methods_and_checks": ["Our own mean-field simulations of thermal ALD on one face of the film, every 25 °C from 50 to 650 °C, with rate constants from plane-wave DFT: rev-vdW-DF2's structures and vibrations, and each functional's single points. Doses are 10 Pa of the precursor for 2 s and 100 Pa of each co-reactant for 10 s. optB88-vdW is close kin to rev-vdW-DF2, and RPBE has no dispersion, which can give a molecule a false barrier to landing. The model has only the film's own surface and buries free carbon only where a quantity says so, so it can miss the decomposition that ends a real window. It assumes that by-products never return, so that an uphill cycle can run, that a dose of Si or B limits itself, and that just one layer of a compound film can react in a cycle, and mixes freely. It also assumes that H and a co-reactant's own species don't crowd the precursor's, though in DFT's layers they do. Many windows rest on that, so a note gives rev-vdW-DF2's value with shared crowding where it differs. Each cycle has its own list of steps, whose choice can change a carbon-bearing precursor's growth hundreds of times, and decide whether there is any. A full layer can jam, since a step's products need their whole size in it, which can give a false lack of growth. Growth can be very sensitive to those sizes: making one residue 7% smaller cut one cycle's a hundredfold, and giving fragments that differ only in H their own sizes, in place of one, moved some onsets by over 200 K, in several functionals alike. Growth counts as the film's where it's near its composition, the precursor doesn't go on depositing with its residues, and no one foreign solid stays favoured, with over one atom a nm² of its foreign elements on the face, through all the doses (in unlimited growth, the precursor's) of the last cycle, or of most of the last ones where they swing. One usually is after some dose, so a real film may be impure. Growth doesn't count as self-limited where a longer dose of the precursor, or of a co-reactant with Al or Zn, was found to raise the deposit steeply, to several layers. All four functionals put every checked deposition from a halide, a carbonyl or RuO4 too far uphill, by about half of its enthalpy's mean size, so a lack of growth, or etching, may be false even where they agree. This model missed our pass mark against published processes (70% of each outcome right, and temperatures within 50 K, better than guessing their median and 75% in order). So did an earlier version, whose cases guided its changes. It ran at its own doses, on flat faces, and is fitted to no case, but wasn't built blind to any. Growth counted, self-limited or not, at any temperature that the paper tried, unless one foreign solid stayed favoured. The figures are rev-vdW-DF2's. Its new cases are too few for a pass. Of 6 processes that grew the metal, it grew it in 3, but all of those are just old cases with one more dose. In 6 that grew an oxide or a nitride, it grew no metal, but nothing else either. For 7 precursors, its temperatures of decomposition were a mean 219 K from the published ones (42% of the absolute temperature; +162 K with its sign), or 120 K (23%; +40 K) if their carbon can become graphite, against 85 K for guessing their median. Many of the published ones are only upper bounds, and one is disputed. On the old cases, which are no test of the changes, it grew the metal in 19 of the 24 that did (RPBE in 4, and rev-vdW-DF2 in 2 if every adsorbate crowds every other), and wrongly in 3 of the 11 that didn't. It was off by 78 K (16%; +58 K) in 18 lowest reported temperatures of growth, against 47 K for guessing, and by 267 K (50%; +255 K) in 8 of decomposition, or 126 K (24%; +37 K) with graphite, against 86 K. Temperatures outside 50 to 650 °C count as those ends, and without graphite 9 of the 15 precursors didn't decompose below 650 °C. Most of the processes that grew the metal burn the ligands of Ru, Rh or Ir, and none confirms the model's growth from a chloride, or of a silicide or an aluminide. The model also missed our pass mark on published processes for Co, Cu, Ni, Pt, W and four nitrides, with no silicide or aluminide among them. They were listed beforehand, but the model was then changed after runs on closely related cycles, and a few weren't calculated. In rev-vdW-DF2 it grew the metal in 13 of 15 that did (7 if every adsorbate crowds every other, and 4 in RPBE), though two of those were only a Cu precursor's own decomposition. The count stayed at 13 until more of nitrogen's steps were added, which made it 14, but that came after these results had been seen, so the gain is no test. It grew the metal in just 2 of 12 more that had been set aside as poorer tests. It grew a conducting nitride in 2 of 10 that did, and only from 450 °C. Of 28 that gave an oxide, another nitride or nothing, it wrongly grew the conductor in 11 (4 with that crowding), and nothing in 14. With O₂ or O₃ as the only co-reactant, all 12 processes of Co, Cu, Ni and W really gave oxides, but it gave the metal in 7. It was off by a mean 122 K (23% of the absolute temperature; +89 K with its sign) in 11 lowest reported temperatures of growth, most of all on the nitrides, against 79 K for guessing their median. In 11 temperatures of decomposition, many only bounds and none on Cu or Ni, it was off by 264 K (51%; +264 K), or 135 K (26%; +84 K) with graphite, against 66 K. Those figures count as 650 °C the 2 that didn't grow below that, and the 7 that didn't decompose (1 with graphite)."], "members": [{"member": "Ir(100)", "note": "With shared crowding, 573 K. As the precursor lands, a ligand already lets go of much of its hold on the metal, so its binding includes that, and its first barriers aren't those of the whole molecule. Whether a search finds such a form is partly chance, and can make similar precursors' binding differ by over 2 eV. The precursor's carbon has no sink in the model's main runs, so any that stays shuts the face, and limits the growth by assumption. A lack of deposition by the precursor alone, or a window's upper end, is therefore no sign that it's stable. Only bare C atoms and chains become graphite, so any other fragments can jam the face, and delay that by over 100 K.", "rev-vdW-DF2": 598.0, "r²SCAN+rVV10": 598.0, "optB88-vdW": 573.0, "RPBE": 548.0}, {"member": "Ir(111)", "note": "No temperature can be given in RPBE. With shared crowding, 673 K. The precursor's carbon has no sink in the model's main runs, so any that stays shuts the face, and limits the growth by assumption. A lack of deposition by the precursor alone, or a window's upper end, is therefore no sign that it's stable. In the other limit, if its carbon can also become graphite with no barrier, which may be too easy, the precursor alone first goes on depositing at 425 °C in rev-vdW-DF2. Only bare C atoms and chains become graphite, so any other fragments can jam the face, and delay that by over 100 K.", "rev-vdW-DF2": 698.0, "r²SCAN+rVV10": 748.0, "optB88-vdW": 673.0}, {"member": "Ir(211)", "note": "At 575 °C in r²SCAN+rVV10 the deposit rises in step with the precursor's dose, though the precursor alone deposits almost nothing. That run has only the shared steps, and may crowd the precursor's own O, N or Si differently, so either result may be false. In the model all sites are alike, and each fragment and top has the best place that was found, so on this face every site can act as the step's edge, and the terraces have no paths of their own. As the precursor lands, a ligand already lets go of much of its hold on the metal, so its binding includes that, and its first barriers aren't those of the whole molecule. Whether a search finds such a form is partly chance, and can make similar precursors' binding differ by over 2 eV. The precursor's carbon has no sink in the model's main runs, so any that stays shuts the face, and limits the growth by assumption. A lack of deposition by the precursor alone, or a window's upper end, is therefore no sign that it's stable. In the other limit, if its carbon can also become graphite with no barrier, which may be too easy, the precursor alone first goes on depositing at 75 °C in rev-vdW-DF2. Only bare C atoms and chains become graphite, so any other fragments can jam the face, and delay that by over 100 K.", "rev-vdW-DF2": 348.0, "r²SCAN+rVV10": 373.0, "optB88-vdW": 348.0, "RPBE": 498.0}], "agreement": {"margin": 25.0, "all methods but RPBE": {"on_each_member's_sign": {"agree": 3, "disagree": 0}, "on_each_pair's_order": {"agree": 3, "disagree": 0}}, "all methods": {"on_each_member's_sign": {"agree": 3, "disagree": 0}, "on_each_pair's_order": {"agree": 3, "disagree": 0}}, "r²SCAN+rVV10 against rev-vdW-DF2": {"on_each_member's_sign": {"agree": 3, "disagree": 0}, "on_each_pair's_order": {"agree": 3, "disagree": 0}, "mean_difference": 25.0, "mean_absolute_difference_as_percent_of_the_mean_size": 4.6, "mean_absolute_difference_in_changes_between_members_as_percent_of_their_mean_size": 14.3}, "optB88-vdW against rev-vdW-DF2": {"on_each_member's_sign": {"agree": 3, "disagree": 0}, "on_each_pair's_order": {"agree": 3, "disagree": 0}, "mean_difference": -16.7, "mean_absolute_difference_as_percent_of_the_mean_size": 3.0, "mean_absolute_difference_in_changes_between_members_as_percent_of_their_mean_size": 7.1}, "RPBE against rev-vdW-DF2": {"on_each_member's_sign": {"agree": 2, "disagree": 0}, "on_each_pair's_order": {"agree": 1, "disagree": 0}, "mean_absolute_difference_as_percent_of_the_mean_size": 21.1, "mean_absolute_difference_in_changes_between_members_as_percent_of_their_mean_size": 80.0}}}, {"quantity": "the width of the film's window of self-limited growth up to 400 °C, in K (25 for each temperature in it)", "methods_and_checks": ["Our own mean-field simulations of thermal ALD on one face of the film, every 25 °C from 50 to 650 °C, with rate constants from plane-wave DFT: rev-vdW-DF2's structures and vibrations, and each functional's single points. Doses are 10 Pa of the precursor for 2 s and 100 Pa of each co-reactant for 10 s. optB88-vdW is close kin to rev-vdW-DF2, and RPBE has no dispersion, which can give a molecule a false barrier to landing. The model has only the film's own surface and buries free carbon only where a quantity says so, so it can miss the decomposition that ends a real window. It assumes that by-products never return, so that an uphill cycle can run, that a dose of Si or B limits itself, and that just one layer of a compound film can react in a cycle, and mixes freely. It also assumes that H and a co-reactant's own species don't crowd the precursor's, though in DFT's layers they do. Many windows rest on that, so a note gives rev-vdW-DF2's value with shared crowding where it differs. Each cycle has its own list of steps, whose choice can change a carbon-bearing precursor's growth hundreds of times, and decide whether there is any. A full layer can jam, since a step's products need their whole size in it, which can give a false lack of growth. Growth can be very sensitive to those sizes: making one residue 7% smaller cut one cycle's a hundredfold, and giving fragments that differ only in H their own sizes, in place of one, moved some onsets by over 200 K, in several functionals alike. Growth counts as the film's where it's near its composition, the precursor doesn't go on depositing with its residues, and no one foreign solid stays favoured, with over one atom a nm² of its foreign elements on the face, through all the doses (in unlimited growth, the precursor's) of the last cycle, or of most of the last ones where they swing. One usually is after some dose, so a real film may be impure. Growth doesn't count as self-limited where a longer dose of the precursor, or of a co-reactant with Al or Zn, was found to raise the deposit steeply, to several layers. All four functionals put every checked deposition from a halide, a carbonyl or RuO4 too far uphill, by about half of its enthalpy's mean size, so a lack of growth, or etching, may be false even where they agree. This model missed our pass mark against published processes (70% of each outcome right, and temperatures within 50 K, better than guessing their median and 75% in order). So did an earlier version, whose cases guided its changes. It ran at its own doses, on flat faces, and is fitted to no case, but wasn't built blind to any. Growth counted, self-limited or not, at any temperature that the paper tried, unless one foreign solid stayed favoured. The figures are rev-vdW-DF2's. Its new cases are too few for a pass. Of 6 processes that grew the metal, it grew it in 3, but all of those are just old cases with one more dose. In 6 that grew an oxide or a nitride, it grew no metal, but nothing else either. For 7 precursors, its temperatures of decomposition were a mean 219 K from the published ones (42% of the absolute temperature; +162 K with its sign), or 120 K (23%; +40 K) if their carbon can become graphite, against 85 K for guessing their median. Many of the published ones are only upper bounds, and one is disputed. On the old cases, which are no test of the changes, it grew the metal in 19 of the 24 that did (RPBE in 4, and rev-vdW-DF2 in 2 if every adsorbate crowds every other), and wrongly in 3 of the 11 that didn't. It was off by 78 K (16%; +58 K) in 18 lowest reported temperatures of growth, against 47 K for guessing, and by 267 K (50%; +255 K) in 8 of decomposition, or 126 K (24%; +37 K) with graphite, against 86 K. Temperatures outside 50 to 650 °C count as those ends, and without graphite 9 of the 15 precursors didn't decompose below 650 °C. Most of the processes that grew the metal burn the ligands of Ru, Rh or Ir, and none confirms the model's growth from a chloride, or of a silicide or an aluminide. The model also missed our pass mark on published processes for Co, Cu, Ni, Pt, W and four nitrides, with no silicide or aluminide among them. They were listed beforehand, but the model was then changed after runs on closely related cycles, and a few weren't calculated. In rev-vdW-DF2 it grew the metal in 13 of 15 that did (7 if every adsorbate crowds every other, and 4 in RPBE), though two of those were only a Cu precursor's own decomposition. The count stayed at 13 until more of nitrogen's steps were added, which made it 14, but that came after these results had been seen, so the gain is no test. It grew the metal in just 2 of 12 more that had been set aside as poorer tests. It grew a conducting nitride in 2 of 10 that did, and only from 450 °C. Of 28 that gave an oxide, another nitride or nothing, it wrongly grew the conductor in 11 (4 with that crowding), and nothing in 14. With O₂ or O₃ as the only co-reactant, all 12 processes of Co, Cu, Ni and W really gave oxides, but it gave the metal in 7. It was off by a mean 122 K (23% of the absolute temperature; +89 K with its sign) in 11 lowest reported temperatures of growth, most of all on the nitrides, against 79 K for guessing their median. In 11 temperatures of decomposition, many only bounds and none on Cu or Ni, it was off by 264 K (51%; +264 K), or 135 K (26%; +84 K) with graphite, against 66 K. Those figures count as 650 °C the 2 that didn't grow below that, and the 7 that didn't decompose (1 with graphite)."], "members": [{"member": "Ir(100)", "note": "The precursor's own deposition leaves 200 K of rev-vdW-DF2's window if its carbon can also become graphite with no barrier. At 250 °C rev-vdW-DF2 favours solid C after Ir(MeCp)(chd), by 0.97 eV an atom; and IrO2 after O3, by 0.47 eV an atom. The model keeps such atoms on top, for another dose to remove, so a real film may be less pure, or that solid. As the precursor lands, a ligand already lets go of much of its hold on the metal, so its binding includes that, and its first barriers aren't those of the whole molecule. Whether a search finds such a form is partly chance, and can make similar precursors' binding differ by over 2 eV. The precursor's carbon has no sink in the model's main runs, so any that stays shuts the face, and limits the growth by assumption. A lack of deposition by the precursor alone, or a window's upper end, is therefore no sign that it's stable. Only bare C atoms and chains become graphite, so any other fragments can jam the face, and delay that by over 100 K. That rate is an upper bound, and the pressure can be several powers of ten off, so any etching, onset or end of growth there is unsure. Up to 400 °C the film is etched as IrO3 in only some functionals (400 °C in rev-vdW-DF2; 50 to 400 °C in RPBE), so that may be their error. At 50 °C that gas's vapour pressure is about 1e-21 Pa in rev-vdW-DF2, 1e-30 Pa in r²SCAN+rVV10, 1e-22 Pa in optB88-vdW and 1e2 Pa in RPBE.", "r²SCAN+rVV10": 250.0, "RPBE": 0.0}, {"member": "Ir(111)", "note": "With shared crowding, 100 K. At 250 °C rev-vdW-DF2 favours solid C after Ir(MeCp)(chd), by 0.65 eV an atom; and IrO2 after O3, by 1.05 eV an atom. The model keeps such atoms on top, for another dose to remove, so a real film may be less pure, or that solid. The precursor's carbon has no sink in the model's main runs, so any that stays shuts the face, and limits the growth by assumption. A lack of deposition by the precursor alone, or a window's upper end, is therefore no sign that it's stable. In the other limit, if its carbon can also become graphite with no barrier, which may be too easy, the precursor alone first goes on depositing at 425 °C in rev-vdW-DF2. Only bare C atoms and chains become graphite, so any other fragments can jam the face, and delay that by over 100 K. That rate is an upper bound, and the pressure can be several powers of ten off, so any etching, onset or end of growth there is unsure. Up to 400 °C the film is etched as IrO3 in only some functionals (400 °C in rev-vdW-DF2; 50 to 400 °C in RPBE), so that may be their error. At 50 °C that gas's vapour pressure is about 1e-21 Pa in rev-vdW-DF2, 1e-30 Pa in r²SCAN+rVV10, 1e-22 Pa in optB88-vdW and 1e2 Pa in RPBE.", "r²SCAN+rVV10": 350.0, "RPBE": 0.0}, {"member": "Ir(211)", "note": "With shared crowding, 25 K. The precursor's own deposition leaves 0 K of rev-vdW-DF2's window if its carbon can also become graphite with no barrier. At 375 °C rev-vdW-DF2 favours solid C after Ir(MeCp)(chd), by 0.79 eV an atom; and C after O3, by 1.44 eV an atom. The model keeps such atoms on top, for another dose to remove, so a real film may be less pure, or that solid. At 575 °C in r²SCAN+rVV10 the deposit rises in step with the precursor's dose, though the precursor alone deposits almost nothing. That run has only the shared steps, and may crowd the precursor's own O, N or Si differently, so either result may be false. In the model all sites are alike, and each fragment and top has the best place that was found, so on this face every site can act as the step's edge, and the terraces have no paths of their own. As the precursor lands, a ligand already lets go of much of its hold on the metal, so its binding includes that, and its first barriers aren't those of the whole molecule. Whether a search finds such a form is partly chance, and can make similar precursors' binding differ by over 2 eV. The precursor's carbon has no sink in the model's main runs, so any that stays shuts the face, and limits the growth by assumption. A lack of deposition by the precursor alone, or a window's upper end, is therefore no sign that it's stable. In the other limit, if its carbon can also become graphite with no barrier, which may be too easy, the precursor alone first goes on depositing at 75 °C in rev-vdW-DF2. Only bare C atoms and chains become graphite, so any other fragments can jam the face, and delay that by over 100 K. That rate is an upper bound, and the pressure can be several powers of ten off, so any etching, onset or end of growth there is unsure. Growth counts as self-limited at 200 to 375 °C in rev-vdW-DF2, though it's unlimited at a lower temperature. Only thresholds tell the two apart, so it may still rise in step with the dose. Growth counts as self-limited at 525 to 550 °C in r²SCAN+rVV10, but may not be saturated, since at up to 100 K less the deposit rises steeply with a longer dose. Up to 400 °C the film is etched as IrO3 in only some functionals (50 to 400 °C in RPBE), so that may be their error. At 50 °C that gas's vapour pressure is about 1e-21 Pa in rev-vdW-DF2, 1e-30 Pa in r²SCAN+rVV10, 1e-22 Pa in optB88-vdW and 1e2 Pa in RPBE.", "RPBE": 0.0}]}]}